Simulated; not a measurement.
{"formula": "Ra2B2O5", "space_group": "P-1", "property": "orbital make-up of the electronic states", "method": {"name": "r²SCAN, with Löwdin's projections of the states", "program": "our DFT code", "known_error": "In our tests on 61 crystals, our DFT code and VASP agreed within 0.05 eV on a centre and 1 point on a share nine times in ten, but another choice of orbitals often changes a share by 10 to 60% of itself, and typically moves a centre by 0.1 eV, or by 0.3 for an early metal's d and 0.7 for a metal's p."}, "notes": ["Our DFT code projects the states on free atoms' orbitals, made orthogonal by Löwdin's method, and our own script averages over energy, so counts and shares are approximate.", "A shell's centre is the mean energy of the middle 80% of its filled states, over all its element's atoms, and its marks are the means around their 10% and 90% points. Its count includes its share of the bonds, so a formally empty shell has one too.", "What a shell has below the lowest energy that is counted, as in the 2s bands of N, O and F, is left out, so its count can be short.", "Energies are from the valence-band top, and states are counted down to −12 eV. A shell may have gaps between its marks, so its centre is a mean and needn't be a level. Weight in a distant band can pull a mark far out, and the centre too.", "The shares of the highest filled and the lowest empty state are means over any states that are degenerate with them. Those within 0.3 eV can differ, since a flatter band nearby can outweigh that state.", "The empty d shell of Ra is projected on for the shares, and not for the counts.", "The d shell of Ra is wide enough to take in part of the neighbours' states, so its weight in the filled states can be too high.", "The values leave out spin–orbit coupling.", "The remaining notes are on the crystal's structure and ground state.", "Nearly all the compounds of Ra from which the hull is built are copies of like elements' compounds, so a missing competing phase is likelier than usual.", "The gap in r²SCAN is typically 20 to 30% too narrow, by our tests."], "caution": "Some of these results are doubtful; see the notes after them.", "structure": {"cell": {"a": 4.553, "b": 6.473, "c": 10.43, "alpha": 78.38, "beta": 88.46, "gamma": 86.89}, "sites": [["Ra", "2i", 0.22, 0.1871, 0.0707], ["Ra", "2i", 0.259, 0.7193, 0.5838], ["B", "2i", 0.3083, 0.6197, 0.2094], ["B", "2i", 0.332, 0.1421, 0.6899], ["O", "2i", 0.2015, 0.4258, 0.2546], ["O", "2i", 0.223, 0.1541, 0.5679], ["O", "2i", 0.2827, 0.7317, 0.0855], ["O", "2i", 0.2838, 0.9843, 0.7936], ["O", "2i", 0.472, 0.6936, 0.3055]], "relaxed_in": "r²SCAN", "starting_structure": "a guess, made by putting other elements into another crystal's structure, with its cell estimated from like compounds, by learned potentials and a fit to DFT's volumes"}, "values": {"filled_shells": {"B 2p": {"electrons_per_atom": 1.1, "centre_eV": -4.18, "lower_mark_eV": -8.0, "upper_mark_eV": -2.4}, "O 2p": {"electrons_per_atom": 5.1, "centre_eV": -2.34, "lower_mark_eV": -5.9, "upper_mark_eV": -0.4}}, "shares_within_0.3_eV_of_the_valence_band_top_percent": {"O 2p": 93, "Ra 6d": 3, "the rest": 4}, "shares_within_0.3_eV_of_the_conduction_band_bottom_percent": {"Ra 6d": 12, "O 2p": 2, "the rest": 85}, "shares_of_the_highest_filled_state_percent": {"O 2p": 94, "Ra 6d": 1, "the rest": 5}, "shares_of_the_lowest_empty_state_percent": {"Ra 6d": 10, "the rest": 89}}, "ground_state": {"method": "r²SCAN", "program": "our DFT code", "energy_above_hull_meV_per_atom": 0, "magnetic_order": "none"}, "notes_on_the_results": {"notes": ["The rest of the states lies in shells that aren't named, such as most elements' outer s, or in no orbital, as between the atoms. At the conduction-band bottom it is so large that the named shells are a poor description. Most metals' empty p shells aren't projected on, so their neighbours' counts and shares take in part of that weight."]}, "run_times": {"this_property": ["Our DFT code, r²SCAN single point with density of states, 2 runs (18 atoms, 72 k-points, 648-point k-mesh for the density of states): 64 s to 2.4 min each on 16 vCPUs (Intel Xeon).", "Of these, the runs added for the analysis of the shells (methods run: r²SCAN) used 17 vCPU-minutes.", "Of these, the runs added for the analysis of the band edges (methods run: r²SCAN) used 38 vCPU-minutes.", "A calculation may also rest on runs that weren't added for it."]}}